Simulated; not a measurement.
{"formula": "Sr3As14", "space_group": "P2_1/c", "property": "effective masses", "method": {"name": "r²SCAN+rVV10 without spin–orbit coupling or phonons, as the bare bands' conductivity masses, averaged over each edge's carriers at 300 K", "program": "The DFT code and BoltzTraP2 26.3.1", "known_error": "In our tests against HSE06 with spin–orbit coupling, r²SCAN's mean masses were 8% off for the electrons of 12 semiconductors and 13% off for the holes of nine, which were mostly too light."}, "notes": ["A carrier's mass is the harmonic mean over directions.", "The distance to the next band is the least at one k-point, among the states within 0.1 eV of the edge.", "Coordinates of k are in the reciprocal axes of the conventional cell.", "The remaining notes are on the crystal's structure and ground state.", "The gap in r²SCAN+rVV10 is typically 20 to 30% too narrow, by our tests."], "structure": {"cell": {"a": 6.688, "b": 13.432, "c": 11.88, "beta": 123.93}, "sites": [["Sr", "2a", 0, 0, 0], ["Sr", "4e", 0.1994, 0.1627, 0.3796], ["As", "4e", 0.0228, 0.1418, 0.6368], ["As", "4e", 0.2509, 0.2222, 0.1298], ["As", "4e", 0.2725, 0.5097, 0.1859], ["As", "4e", 0.3002, 0.0773, 0.8757], ["As", "4e", 0.342, 0.7136, 0.7209], ["As", "4e", 0.3518, 0.6809, 0.5223], ["As", "4e", 0.4008, 0.5504, 0.8263]], "relaxed_in": "r²SCAN+rVV10", "starting_structure": "a guess, made by putting other elements into another crystal's structure, and relaxing or resizing it with learned potentials"}, "values": {"electron_mass_mₑ": 0.69, "electron_masses_by_direction_mₑ": {"at 9° from [10−1]": 0.39, "at 27° from [101]": 0.87, "along b": 1.6}, "electron_density_of_states_mass_mₑ": 1.2, "effective_density_of_conduction_states_at_300_K_per_cm3": 3.2e+19, "conduction_bottom_at": "near k = (0.47, 0, −0.14)", "distance_to_the_next_conduction_band_eV": 0.04, "hole_mass_mₑ": 0.97, "hole_masses_by_direction_mₑ": {"at 11° from the normal to the bc plane": 0.73, "at 11° from c": 0.92, "along b": 1.6}, "hole_density_of_states_mass_mₑ": 1.4, "effective_density_of_valence_states_at_300_K_per_cm3": 4.3e+19, "valence_top_at": "near k = (0.38, 0, −0.37)", "distance_to_the_next_valence_band_eV": 0.0}, "ground_state": {"method": "r²SCAN+rVV10", "program": "dft", "energy_above_hull_meV_per_atom": 24, "magnetic_order": "none"}, "run_times": {"this_property": ["r²SCAN+rVV10 single point with band energies, 7 runs (34 atoms, 12 k-points): from 14 s (bands at 2 k-points) to 5.6 min (bands at 256 k-points) on 16 vCPUs, summing to 13 min.", "BoltzTraP2, band interpolation and Boltzmann transport (34 atoms, 12 bands, 689 irreducible k-points): 21 s on 4 vCPUs (AMD EPYC).", "Together these used 3.5 vCPU-hours."]}}